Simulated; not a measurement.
{"title": "A surface atom desorbs with its end groups (the surface: 4H-SiC(0001), with one F on each top Si atom; the site: 1; the atom's end groups: F₂; the atom's bonds to the solid: 2; the earlier steps: 1 × F₂; what leaves with it: F₂)", "sort": "a surface atom desorbs with its end groups", "series": [{"series": "A surface atom desorbs with its end groups (the atom's end groups: F₂; the atom's bonds to the solid: 2; the earlier steps: 1 × F₂; what leaves with it: F₂)", "what_changes": "the surface and its site", "here": "4H-SiC(0001), with one F on each top Si atom; site 1; (*C)₂SiF₂"}], "method": "The structures were to be converged with r²SCAN+rVV10 on a slab, in VASP 6.6.1, after any search for them with a learned potential.", "no_result": "The step wasn't searched, since the product of the earlier step (*C)₃SiF + F₂(g) → (*C)₂SiF₂ + *CF rearranged as it relaxed. ", "run_times": ["r²SCAN+rVV10 relaxation in VASP, with the learned potential PET-MAD choosing the steps, 2 runs (120 atoms): 373 to 444 s each on 16 vCPUs (AMD EPYC).", "r²SCAN+rVV10 single point in VASP, after a rough start in RPBE, 4 runs (120 to 122 atoms): 179 to 358 s each on 32 vCPUs (AMD EPYC).", "search for the lowest product with the learned potential PET-MAD and D3(BJ), 2 runs (122 atoms): 381 to 435 s each on 16 vCPUs (AMD EPYC).", "r²SCAN+rVV10 relaxation of a molecule in VASP, with the learned potential PET-MAD choosing the steps (2 atoms): 123 s on 8 vCPUs (AMD EPYC).", "r²SCAN+rVV10 single point of a molecule in VASP, after a rough start in RPBE (2 atoms): 95 s on 8 vCPUs (AMD EPYC).", "r²SCAN+rVV10 relaxation in VASP, with the learned potential PET-MAD choosing the steps, 2 runs (122 atoms): 221 to 308 s each on 32 vCPUs (AMD EPYC, Intel Xeon)."]}